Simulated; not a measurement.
{"series": "The size of P on a site of O in crystals with a gap, at the charge -1", "what_changes": "the host", "about": "These values are gathered from the members' own records, and the series may have further members that aren't given here. A pair of members is compared in the methods that have both. The methods disagree on it if two put it in opposite orders, each by more than any stated margin, and it's otherwise too close to tell if one is within that margin. Signs are counted likewise. A percentage is null where the mean size is within the margin. Agreement between methods doesn't show that they're right.", "quantities": [{"quantity": "the relaxation volume with the Fermi level tied to the valence band's edge, in Å³", "methods_and_checks": ["Plane-wave PAW DFT, from supercells' stresses, with each method on its own lattice. Against measurements, and as a share of their mean size, HSE06 missed the volumes of 12 dopants in Si, Ge, GaAs and diamond by 20% on average, the pressure shifts of 16 levels in Si, Ge, GaAs and InP by 19%, and the traceless dipoles of 6 defects in Si and diamond by 26%, with every clear sign right. Most of those levels' shifts are largely the band's own. No other host was checked, and so no oxide or nitride."], "members": [{"member": "crystalline InGaZnO4 with Ga and Zn ordered", "HSE06": 17.1, "DD-r²SCAN": 16.8, "r²SCAN": 16.3}, {"member": "monoclinic HfO2", "HSE06": 5.1, "DD-r²SCAN": 4.7, "r²SCAN": 5.0}, {"member": "rock-salt MgO", "HSE06": 24.8, "DD-r²SCAN": 24.6, "r²SCAN": 24.8}, {"member": "wurtzite ZnO", "HSE06": 13.9, "DD-r²SCAN": 13.3, "r²SCAN": 12.6}, {"member": "α-Al2O3", "HSE06": 19.4, "DD-r²SCAN": 19.2, "r²SCAN": 19.5}, {"member": "α-quartz", "note": "This volume may depend on the supercell."}, {"member": "β-Ga2O3", "HSE06": 15.0, "DD-r²SCAN": 14.9, "r²SCAN": 15.3}]}]}